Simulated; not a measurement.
{"material": "P-1 HfZrO₄(001) [baddeleyite (001)] on P2/c NiWO₄(120)", "family": "junctions of semiconductors and insulators", "design": {"substrate": "NiWO4", "film": "HfZrO4", "fit": 1}, "method": "One abrupt interface between two stoichiometric slabs in vacuum, at 0 K, with the film strained to the substrate. Indices are on the axes of each space group's standard setting. Each crystal was relaxed beforehand in r²SCAN+rVV10 in VASP. The learned potential PET-MAD ranked its faces and endings, and with D3 chose the arrangement, and but for magnetic metals and some other magnets set the film's thinning and inner displacements and each slab's far face, which DFT holds as they are. r²SCAN+rVV10 in our DFT code (PAW, 480 eV, dipole correction) relaxed up to 6 Å on each side of the interface, and the same atoms of each slab alone, for up to three pairs of endings. The values are those of the pair with the highest work of separation less the cost of its two cuts, which is the potential's less what the bare slabs gain in DFT. Band edges are those of the unstrained bulk crystals in HSE06, plus any spin–orbit shift from r²SCAN in VASP, lined up by the atoms' potentials in each slab's middle, and followed to the interface along any field there.", "check_against_measurements": {"summary": "The valence offsets were compared with published measurements on 103 pairs, whatever face was measured, and the conduction offsets on 40, many of them derived from measured gaps. They were 0.91 and 0.93 eV off (root mean square). Half of the valence offsets were within 0.38 eV, but 19 missed by over 1 eV, and the worst by 3.9 eV. Sorted afterwards, those with a face that is said to be made neutral by a partly filled plane, or with a warning of a field, did no better than predicting no change, and those with a gap of over 6 eV were about 1.2 eV off. The work and the dipole are unchecked. About a fifth of the library was added after this comparison: most of its magnets, ordered alloys and semimetals, every crystal of over 24 atoms, and those with Pr, Nd or a noble gas.", "properties": {"valence offset": {"bar": "missed, with a mean error in a change of 0.92 eV, against a bar of 0.35 and 1.76 for predicting no change", "least_change_taken_as_resolved": "0.95 eV"}, "conduction offset": {"bar": "missed, with a mean error in a change of 0.70 eV, against a bar of 0.35 and 1.42 for predicting no change", "least_change_taken_as_resolved": "0.95 eV"}}}, "warnings": ["HSE06 can miss a magnet's gap by over 1 eV. It makes those of iron(III)'s and chromium(III)'s oxides too wide, and those of manganese(II)'s compounds too narrow.", "HfZrO₄ is a small ordered cell, which stands for a crystal whose mixed atoms are usually disordered. Its gap and band edges may differ from a random one's by a few tenths of an eV.", "Nothing tests how far the two crystals would react in time, or whether this interface could be grown. Other faces, endings or oxygen contents can give very different values."], "caution": "Some of these results are doubtful; see the notes after them.", "substrate": {"formula": "NiWO4", "space_group": "P2/c", "lattice_lengths_A": [4.557, 5.634, 4.89], "face": "(120)", "cells_in_the_ending": 1, "outer_planes_before_relaxing": "Ni, O₂ at 0.4 Å, WO at 1.4 Å, O₃ at 1.7 Å (the cut goes through a plane of O₄, and leaves it partly filled, with O₂)", "on_the_relaxed_bare_face": "each element's outermost atom lies at a depth of 0.0 Å for O, 0.6 Å for Ni and 1.3 Å for W", "hse06_gap_eV": 3.89, "r2scan_rvv10_gap_without_spin_orbit_coupling_eV": 2.11, "spin_orbit_coupling_included": false, "bare_ionisation_energy_eV": 8.19, "bare_electron_affinity_eV": 4.31}, "film": {"formula": "HfZrO4", "space_group": "P-1", "lattice_lengths_A": [5.118, 5.194, 5.295], "face": "(001)", "cells_in_the_ending": 1, "outer_planes_before_relaxing": "O, HfO at 0.8 Å, ZrO at 1.5 Å, O₂ at 2.5 Å (the cut goes through a plane of O₂, and leaves it partly filled, with O)", "on_the_relaxed_bare_face": "each element's outermost atom lies at a depth of 0.0 Å for O, 1.0 Å for Hf and 1.2 Å for Zr", "note": "The lattice lengths are the unstrained crystal's, and the bare levels the strained film's.", "hse06_gap_eV": 5.37, "r2scan_rvv10_gap_without_spin_orbit_coupling_eV": 4.29, "spin_orbit_coupling_included": true, "bare_ionisation_energy_eV": 8.25, "bare_electron_affinity_eV": 2.89}, "fit": "2 cells of HfZrO₄(001) on 1 of NiWO₄(120), with [100] along [001], in 52.4 Å² and 192 atoms; the film is strained by +3.1% and −4.5% in the plane and +0.1% along its normal", "values": {"valence_offset_eV": 0.1, "conduction_offset_eV": 1.58, "work_of_separation_J_per_m2": 1.58, "shortest_distance_across_A": 1.88, "interface_dipole_eV": 0.17, "alignment": "between types I and II, as the two valence edges are nearly level"}, "standard_errors": {}, "definitions": {"valence_offset_eV": "The film's valence edge less the substrate's.", "conduction_offset_eV": "The film's conduction edge less the substrate's.", "work_of_separation_J_per_m2": "The energy to part the interface into two relaxed slabs, with the film still strained.", "shortest_distance_across_A": "The shortest distance between an atom of the substrate and one of the film.", "interface_dipole_eV": "How far joining raises the film's levels against the substrate's, from where a common vacuum level puts them."}, "search": ["the learned potential PET-MAD, with D3's dispersion, relaxed 32 placings of 2 pairs of endings, and has a work of separation of 1.41 J/m² for this one", "NiWO₄ ends, before relaxing and in one cell of its face, in Ni, O₂ at 0.4 Å, WO at 1.4 Å, O₃ at 1.7 Å (the cut goes through a plane of O₄, and leaves it partly filled, with O₂)", "HfZrO₄ ends, before relaxing and in one cell of its face, in O, HfO at 0.8 Å, ZrO at 1.5 Å, O₂ at 2.5 Å (the cut goes through a plane of O₂, and leaves it partly filled, with O)", "HfZrO₄'s indices are on its ordered cell's axes, and its (001) is the (001) face of its parent baddeleyite", "the potential has no spin, and was given Mg in place of Ni"], "other_endings": ["in the same DFT with HfZrO₄ ending in O, ZrO at 0.8 Å, HfO at 1.6 Å, O₂ at 2.5 Å (the cut goes through a plane of O₂, and leaves it partly filled, with O), which ranks 0.27 J/m² behind: valence offset −0.49 eV, conduction offset +0.99 eV, dipole −0.49 eV and work of separation 1.24 J/m², with a bare ionisation energy of 8.19 eV for HfZrO₄ and O–Ni nearest across (its joined cell's furthest atom, of Ni, moved 1.22 Å; less sure, for a rearranged joined cell)"], "bonding": "shortest distance across 1.88 Å (O–Ni, the film's atom first); contacts within 1.17 times their covalent radii and 0.7 Å of both atoms' shortest: O–Ni 3.8 per nm² at 1.88–2.01 Å, Hf–O 3.8 per nm² at 2.18–2.23 Å, O–W 1.9 per nm² at 2.44 Å, Zr–O 3.8 per nm² at 2.49–2.74 Å, Zr–W 1.9 per nm² at 3.08 Å", "magnetism": ["bulk NiWO₄ is antiferromagnetic, with 1.6 µB on Ni, which came lowest from 7 collinear starts in VASP's r²SCAN before it was relaxed, by 11 meV for each magnetic atom; longer and non-collinear orders weren't tried, and the real crystal's may differ", "in our DFT code's spheres, which differ from VASP's, its magnetic atoms nearest the interface have 1.6 µB on Ni, against 1.6 µB on Ni at the bare face; inside the slab they have 1.6 µB on Ni", "NiWO₄'s cells are counted as magnetic ones, and its slab's moments needn't cancel", "NiWO₄'s edges leave out spin–orbit coupling", "with spins started as in the bulk, the joined cell has 0.0 µB, and its parts 0.0"], "moments_of_the_structures_atoms_bohr_magnetons": [-1.59, -0.04, -0.05, -0.01, -0.03, 0.03, 0.02, -0.04, 0.0, 1.65, 0.02, -0.1, 0.02, -0.07, -1.64, 0.0, 0.02, -0.05, -0.07, 0.03, -0.0, -1.64, -0.05, 0.02, -0.03, 0.04, 1.63, -0.0, -0.02, 0.06, 0.05, -0.02, -0.0, 1.63, 0.06, -0.02, 0.02, -0.05, -1.62, 0.0, 0.02, -0.05, -0.06, 0.02, -0.0, -1.62, -0.05, 0.02, -0.02, 0.05, 1.62, 0.0, -0.02, 0.05, 0.05, -0.02, 0.0, 1.62, 0.06, -0.01, 0.02, -0.06, -1.62, -0.0, 0.02, -0.05, -0.06, 0.01, 0.0, -1.62, -0.05, 0.02, -0.02, 0.07, 1.63, 0.0, -0.03, 0.07, 0.05, -0.02, -0.0, 1.61, 0.07, -0.02, 0.04, -0.03, -1.61, -0.0, 0.02, -0.02, -0.02, 0.04, 0.01, 0.01, 0.04, 1.56, -0.0, -0.0, 0.0, -0.0, -0.0, 0.0, 0.0, -0.0, -0.0, -0.0, -0.0, 0.0, 0.0, -0.0, -0.0, 0.0, 0.0, -0.0, -0.0, -0.0, 0.0, -0.0, -0.0, 0.0, 0.0, 0.0, -0.0, -0.0, 0.0, 0.0, 0.0, 0.0, -0.0, 0.0, 0.0, 0.0, 0.0, 0.0, 0.0, 0.0, 0.0, 0.0, 0.0, 0.0, 0.0, -0.0, 0.07, 0.05, 0.0, -0.0, -0.0, -0.0, 0.0, -0.0, 0.0, -0.0, 0.0, 0.0, -0.0, 0.0, -0.0, -0.0, 0.0, -0.0, 0.0, -0.0, -0.0, -0.0, 0.0, 0.0, -0.0, 0.0, -0.0, 0.0, -0.0, 0.0, -0.0, -0.0, 0.0, 0.0, -0.0, 0.0, -0.0, -0.0, 0.0, 0.0, -0.0, 0.0, -0.0, -0.0, 0.0, 0.0, 0.0, -0.0, 0.0, -0.02], "structure": {"cell_A": [[4.89, 0.0, 0.0], [-0.04, 10.714, 0.0], [0.0, 0.0, 56.0]], "symbols": "Ni O O W O O O O W Ni O O O O Ni W O O O O W Ni O O O O Ni W O O O O W Ni O O O O Ni W O O O O W Ni O O O O Ni W O O O O W Ni O O O O Ni W O O O O W Ni O O O O Ni W O O O O W Ni O O O O Ni W O O O O W O O Ni O O Hf Zr O O O O Zr Hf O O O O Hf Zr O O O O Zr Hf O O O O Hf Zr O O O O Zr Hf O O O O Hf Zr O O O O Zr Hf O O O O Hf Zr O O O O Zr Hf O O O O Hf Zr O O O O Zr Hf O O O O Hf Zr O O O O Zr Hf O O O O Hf Zr O O O O Zr Hf O O", "substrate_atoms": 96, "positions_from_the_learned_potential_A": [[0.63, 6.97, 8.12], [4.35, 8.46, 7.67], [0.71, 5.12, 7.56], [1.45, 4.07, 8.81], [3.06, 4.76, 8.97], [1.53, 2.33, 8.52], [2.76, 10.48, 8.82], [2.13, 7.77, 9.11], [3.61, 9.0, 9.2], [1.27, 0.72, 9.76], [4.43, 1.65, 10.25], [4.68, 7.12, 10.03], [0.29, 9.59, 10.08], [0.57, 4.39, 10.34], [3.75, 5.43, 10.72], [1.25, 7.89, 11.06], [2.78, 8.95, 11.18], [2.01, 6.32, 11.45], [2.96, 3.68, 11.49], [2.14, 1.02, 11.61], [3.71, 2.07, 11.78], [1.26, 4.47, 12.3], [4.43, 5.59, 12.67], [4.61, 0.38, 12.67], [0.37, 2.72, 12.7], [0.45, 8.31, 12.59], [3.64, 9.37, 13.06], [1.25, 1.06, 13.57], [2.82, 2.13, 13.76], [1.98, 10.17, 13.9], [2.91, 7.6, 13.91], [2.11, 4.93, 14.05], [3.68, 6.0, 14.24], [1.22, 8.42, 14.65], [4.42, 9.46, 15.06], [4.56, 4.28, 15.09], [0.35, 6.65, 15.12], [0.49, 1.48, 15.15], [3.69, 2.51, 15.55], [1.23, 4.93, 15.96], [2.8, 6.01, 16.15], [2.0, 3.34, 16.3], [2.93, 0.76, 16.3], [2.09, 8.8, 16.45], [3.66, 9.88, 16.64], [1.24, 1.58, 17.05], [4.44, 2.62, 17.45], [4.54, 8.16, 17.48], [0.33, 10.53, 17.51], [0.47, 5.35, 17.54], [3.67, 6.39, 17.95], [1.21, 8.81, 18.36], [2.78, 9.88, 18.55], [1.98, 7.21, 18.69], [2.91, 4.64, 18.7], [2.11, 1.96, 18.84], [3.68, 3.04, 19.03], [1.22, 5.46, 19.45], [4.42, 6.5, 19.85], [4.56, 1.32, 19.88], [0.35, 3.69, 19.91], [0.45, 9.23, 19.94], [3.65, 10.26, 20.34], [1.23, 1.97, 20.75], [2.8, 3.05, 20.95], [2.0, 0.37, 21.09], [2.89, 8.51, 21.09], [2.09, 5.84, 21.24], [3.64, 6.9, 21.4], [1.2, 9.29, 21.88], [4.4, 10.4, 22.34], [4.55, 5.24, 22.29], [0.28, 7.57, 22.32], [0.51, 2.38, 22.35], [3.69, 3.5, 22.73], [1.19, 5.88, 23.23], [2.72, 6.98, 23.34], [1.99, 4.29, 23.58], [2.9, 1.73, 23.51], [2.02, 9.75, 23.7], [3.61, 0.13, 23.85], [1.26, 2.53, 24.44], [4.54, 3.68, 24.78], [4.49, 9.11, 24.79], [0.12, 0.83, 24.94], [0.41, 6.34, 24.73], [3.62, 7.32, 25.13], [1.17, 9.66, 25.64], [2.59, 0.21, 25.67], [2.09, 8.26, 26.06], [2.82, 5.67, 25.86], [2.66, 2.78, 26.44], [3.71, 4.24, 26.29], [0.23, 4.52, 27.44], [0.47, 10.15, 27.26], [3.84, 0.87, 26.93], [2.91, 9.46, 48.44], [0.23, 1.31, 48.05], [1.78, 0.05, 47.49], [4.0, 2.79, 47.29], [0.57, 9.39, 46.77], [2.48, 1.65, 46.34], [2.87, 9.84, 45.86], [4.67, 2.15, 45.22], [1.44, 8.63, 44.9], [3.61, 0.58, 44.54], [0.35, 10.21, 44.22], [2.1, 1.71, 43.56], [2.58, 9.65, 43.28], [4.3, 1.16, 42.53], [1.14, 0.11, 42.3], [3.21, 2.79, 41.9], [0.03, 9.19, 41.68], [1.68, 1.62, 40.89], [2.21, 9.81, 40.69], [3.87, 2.23, 39.9], [0.68, 8.64, 39.68], [2.8, 0.59, 39.28], [4.48, 10.26, 39.05], [1.28, 1.75, 38.28], [1.79, 9.68, 38.07], [3.48, 1.17, 37.3], [0.32, 0.12, 37.07], [2.39, 2.8, 36.67], [4.09, 9.2, 36.45], [0.86, 1.63, 35.67], [1.39, 9.82, 35.46], [3.04, 2.24, 34.68], [4.75, 8.65, 34.45], [1.97, 0.61, 34.05], [3.66, 10.28, 33.82], [0.49, 1.78, 33.09], [0.98, 9.69, 32.8], [2.7, 1.19, 32.12], [4.39, 0.11, 31.83], [1.64, 2.82, 31.49], [3.28, 9.25, 31.13], [0.17, 1.61, 30.55], [0.6, 9.78, 30.11], [2.43, 2.16, 29.58], [3.96, 8.65, 29.03], [1.29, 0.64, 28.96], [2.99, 10.39, 28.42], [0.07, 1.95, 28.01], [2.93, 4.1, 48.44], [0.21, 6.66, 48.05], [1.76, 5.41, 47.49], [3.98, 8.15, 47.29], [0.59, 4.03, 46.77], [2.46, 7.01, 46.34], [2.89, 4.49, 45.86], [4.65, 7.51, 45.22], [1.46, 3.27, 44.9], [3.59, 5.94, 44.54], [0.37, 4.86, 44.22], [2.08, 7.07, 43.56], [2.6, 4.29, 43.28], [4.28, 6.51, 42.53], [1.12, 5.47, 42.3], [3.19, 8.14, 41.9], [0.05, 3.83, 41.68], [1.66, 6.98, 40.89], [2.23, 4.45, 40.69], [3.85, 7.59, 39.9], [0.7, 3.28, 39.68], [2.78, 5.95, 39.28], [4.5, 4.91, 39.05], [1.26, 7.11, 38.28], [1.81, 4.32, 38.07], [3.46, 6.52, 37.3], [0.3, 5.48, 37.07], [2.37, 8.15, 36.67], [4.11, 3.85, 36.45], [0.84, 6.99, 35.67], [1.41, 4.46, 35.46], [3.02, 7.6, 34.68], [4.77, 3.29, 34.45], [1.95, 5.96, 34.05], [3.68, 4.92, 33.82], [0.46, 7.13, 33.04], [1.01, 4.36, 32.83], [2.67, 6.55, 32.07], [4.4, 5.53, 31.83], [1.6, 8.16, 31.38], [3.35, 3.9, 31.23], [0.1, 6.99, 30.4], [0.64, 4.51, 30.17], [2.34, 7.53, 29.39], [4.03, 3.35, 29.23], [1.15, 6.0, 28.74], [2.83, 4.78, 28.42], [4.82, 7.35, 27.79]], "relaxed_positions_A": [[0.63, 6.97, 8.12], [4.35, 8.46, 7.67], [0.71, 5.12, 7.56], [1.45, 4.07, 8.81], [3.06, 4.76, 8.97], [1.53, 2.33, 8.52], [2.76, 10.48, 8.82], [2.13, 7.77, 9.11], [3.61, 9.0, 9.2], [1.27, 0.72, 9.76], [4.43, 1.65, 10.25], [4.68, 7.12, 10.03], [0.29, 9.59, 10.08], [0.57, 4.39, 10.34], [3.75, 5.43, 10.72], [1.25, 7.89, 11.06], [2.78, 8.95, 11.18], [2.01, 6.32, 11.45], [2.96, 3.68, 11.49], [2.14, 1.02, 11.61], [3.71, 2.07, 11.78], [1.26, 4.47, 12.3], [4.43, 5.59, 12.67], [4.61, 0.38, 12.67], [0.37, 2.72, 12.7], [0.45, 8.31, 12.59], [3.64, 9.37, 13.06], [1.25, 1.06, 13.57], [2.82, 2.13, 13.76], [1.98, 10.17, 13.9], [2.91, 7.6, 13.91], [2.11, 4.93, 14.05], [3.68, 6.0, 14.24], [1.22, 8.42, 14.65], [4.42, 9.46, 15.06], [4.56, 4.28, 15.09], [0.35, 6.65, 15.12], [0.49, 1.48, 15.15], [3.69, 2.51, 15.55], [1.23, 4.93, 15.96], [2.8, 6.01, 16.15], [2.0, 3.34, 16.3], [2.93, 0.76, 16.3], [2.09, 8.8, 16.45], [3.66, 9.88, 16.64], [1.24, 1.58, 17.05], [4.44, 2.62, 17.45], [4.54, 8.16, 17.48], [0.33, 10.53, 17.51], [0.47, 5.35, 17.54], [3.67, 6.39, 17.95], [1.21, 8.81, 18.36], [2.78, 9.88, 18.55], [1.98, 7.21, 18.69], [2.91, 4.64, 18.7], [2.11, 1.96, 18.84], [3.68, 3.04, 19.03], [1.22, 5.46, 19.45], [4.42, 6.5, 19.85], [4.56, 1.32, 19.88], [0.35, 3.69, 19.91], [0.45, 9.23, 19.94], [3.65, 10.26, 20.34], [1.23, 1.97, 20.75], [2.8, 3.05, 20.95], [2.0, 0.37, 21.09], [2.89, 8.51, 21.09], [2.09, 5.84, 21.24], [3.65, 6.9, 21.42], [1.19, 9.32, 21.83], [4.4, 10.38, 22.28], [4.53, 5.22, 22.28], [0.32, 7.57, 22.3], [0.44, 2.4, 22.33], [3.66, 3.48, 22.76], [1.2, 5.89, 23.23], [2.75, 6.95, 23.37], [1.96, 4.26, 23.54], [2.87, 1.72, 23.47], [2.01, 9.74, 23.64], [3.61, 0.11, 23.8], [1.16, 2.5, 24.18], [4.51, 3.62, 24.7], [4.48, 9.09, 24.74], [0.21, 0.8, 24.79], [0.37, 6.32, 24.71], [3.64, 7.3, 25.2], [1.17, 9.67, 25.58], [2.67, 0.16, 25.65], [2.07, 8.23, 25.96], [2.8, 5.64, 25.83], [2.81, 2.76, 26.67], [3.76, 4.22, 26.25], [0.27, 4.54, 27.36], [0.47, 10.16, 27.21], [3.79, 0.89, 27.0], [2.9, 9.45, 48.4], [0.22, 1.3, 48.01], [1.77, 0.05, 47.45], [3.99, 2.79, 47.25], [0.56, 9.39, 46.73], [2.47, 1.65, 46.3], [2.86, 9.84, 45.82], [4.66, 2.15, 45.18], [1.43, 8.63, 44.86], [3.59, 0.58, 44.5], [0.34, 10.21, 44.18], [2.08, 1.71, 43.52], [2.57, 9.64, 43.24], [4.29, 1.15, 42.49], [1.13, 0.11, 42.26], [3.2, 2.78, 41.86], [0.02, 9.19, 41.64], [1.67, 1.62, 40.85], [2.2, 9.8, 40.65], [3.86, 2.23, 39.86], [0.67, 8.64, 39.64], [2.78, 0.59, 39.24], [4.47, 10.26, 39.01], [1.27, 1.75, 38.24], [1.78, 9.68, 38.03], [3.47, 1.16, 37.26], [0.3, 0.12, 37.03], [2.38, 2.79, 36.63], [4.08, 9.2, 36.41], [0.85, 1.63, 35.63], [1.38, 9.81, 35.42], [3.03, 2.24, 34.64], [4.74, 8.65, 34.41], [1.96, 0.6, 34.01], [3.64, 10.27, 33.78], [0.47, 1.77, 33.04], [0.97, 9.69, 32.77], [2.68, 1.17, 32.07], [4.37, 0.1, 31.8], [1.61, 2.81, 31.45], [3.29, 9.23, 31.11], [0.15, 1.59, 30.49], [0.61, 9.76, 30.08], [2.41, 2.15, 29.56], [3.97, 8.62, 29.01], [1.29, 0.63, 28.93], [3.01, 10.39, 28.42], [0.12, 1.95, 27.96], [2.92, 4.1, 48.4], [0.19, 6.66, 48.01], [1.75, 5.4, 47.45], [3.97, 8.15, 47.25], [0.58, 4.03, 46.73], [2.45, 7.01, 46.3], [2.88, 4.48, 45.82], [4.64, 7.51, 45.18], [1.45, 3.27, 44.86], [3.57, 5.94, 44.5], [0.36, 4.85, 44.18], [2.06, 7.07, 43.52], [2.59, 4.29, 43.24], [4.27, 6.51, 42.49], [1.11, 5.47, 42.26], [3.18, 8.14, 41.86], [0.04, 3.83, 41.64], [1.65, 6.98, 40.85], [2.22, 4.45, 40.65], [3.84, 7.59, 39.86], [0.69, 3.28, 39.64], [2.76, 5.95, 39.24], [4.49, 4.91, 39.01], [1.25, 7.1, 38.24], [1.8, 4.32, 38.03], [3.45, 6.52, 37.26], [0.28, 5.48, 37.03], [2.36, 8.15, 36.63], [4.1, 3.84, 36.41], [0.83, 6.99, 35.63], [1.4, 4.46, 35.42], [3.01, 7.6, 34.64], [4.76, 3.29, 34.41], [1.94, 5.96, 34.01], [3.66, 4.92, 33.78], [0.44, 7.13, 33.0], [1.0, 4.36, 32.79], [2.66, 6.54, 32.02], [4.38, 5.52, 31.79], [1.58, 8.16, 31.36], [3.35, 3.87, 31.2], [0.09, 6.98, 30.36], [0.63, 4.48, 30.12], [2.33, 7.54, 29.35], [3.99, 3.33, 29.18], [1.15, 6.0, 28.72], [2.87, 4.85, 28.43], [4.82, 7.34, 27.74]], "largest_force_eV_per_A": 0.055}, "notes_on_the_results": {"warnings": ["NiWO₄'s bare levels, and so the dipole, are those of its partly filled plane, and may be far from a real surface's. So may the line-up, where the crystals hardly bond.", "HfZrO₄'s bare levels, and so the dipole, are those of its partly filled plane, and may be far from a real surface's. So may the line-up, where the crystals hardly bond.", "The joined cell has rearranged, moving an atom of O in NiWO₄ by 2.4 Å, and another search could end elsewhere.", "The crystals have begun to react or mix, and the values include that. These atoms have lost at least half of their shortest bonds to their own crystal, and are bonded to the other: 1 O of NiWO₄ (from Ni to Hf)."]}, "run_times": ["structure search with the learned potential PET-MAD and D3 (192 atoms): 403 s on 16 vCPUs (AMD EPYC).", "r²SCAN+rVV10 potentials and edges of a bulk crystal in our DFT code, 2 runs (12 to 24 atoms): 6 to 18 s each on 16 vCPUs (AMD EPYC).", "HSE06 band edges of a bulk crystal in our DFT code (24 atoms): 15 s on 60 vCPUs (AMD EPYC).", "HSE06 band edges of a bulk crystal in our DFT code (12 atoms): 9 s on 16 vCPUs (AMD EPYC).", "r²SCAN+rVV10 relaxation of a slab in our DFT code, 5 runs (96 to 192 atoms): 96 to 2,335 s each on 16 vCPUs (Intel Xeon).", "r²SCAN+rVV10 single point of a slab in our DFT code, 5 runs (96 to 192 atoms): 61 to 681 s each on 16 vCPUs (Intel Xeon)."]}